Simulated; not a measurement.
{"series": "Diffusion of B as an interstitial along interfaces of CoSi2 (fluorite)", "what_changes": "the liner or cap", "about": "These values are gathered from the members' own records, and the series may have further members that aren't given here. A pair of members is compared in the methods that have both. The methods disagree on it if two put it in opposite orders, each by more than any stated margin, and it's otherwise too close to tell if one is within that margin. Signs are counted likewise. A percentage is null where the mean size is within the margin. Agreement between methods doesn't show that they're right.", "quantities": [{"quantity": "migration barrier in the easiest direction, in eV", "methods_and_checks": ["r²SCAN forms and saddles in the DFT code, from a learned potential's search, with the other methods as single points on those structures, scaled to their own lattices. They're at 0 K, with one defect in a small periodic cell. Each migration barrier counts from the lowest state in its own cell, so an interface that binds the mover can have a higher one than the crystal and still carry more. A migration barrier leaves out the cost of forming the defect. Antisites weren't sought beside a guest, while one of the host's own defects stands for any small group that was found with that atom less or more. Guests weren't tried inside the liner or cap. This sort missed its lab check, of activation energies along wires' interfaces. Differences between liners or caps were off by 0.39 eV, or 128% of their measured size. Real liners and caps are often amorphous, and ours are crystals. "], "members": [{"member": "coincidence interface of Si-terminated CoSi2(111) with Si-terminated 3C-SiC(111)", "note": "In the perfect crystal its lowest form is B on Co and what that has displaced, which in r²SCAN is 1.61 eV under the lowest listed one with no antisite. For B as an interstitial, at the interface: its route along [-101] passes a form with an atom on another element's site, and such routes weren't sought systematically.", "r²SCAN": 3.03, "PBEsol": 2.64, "RPBE": 2.73}, {"member": "coincidence interface of Si-terminated CoSi2(111) with Ta-terminated WC-type TaN(0001)", "note": "In the perfect crystal its lowest form is B on Co and what that has displaced, which in r²SCAN is 1.61 eV under the lowest listed one with no antisite. For B as an interstitial, at the interface: at its highest point in either direction the two sides have sheared by 0.7 Å, which one defect couldn't do to a wide interface, so that barrier may depend on the cell's width.", "r²SCAN": 1.86, "PBEsol": 1.83, "RPBE": 1.64}, {"member": "coincidence interface of Si-terminated CoSi2(111) with β-Si3N4(0001)", "note": "At the interface its lowest form is B on Co and what that has displaced, which in r²SCAN is 0.36 eV under the lowest listed one with no antisite. In the perfect crystal its lowest form is B on Co and what that has displaced, which in r²SCAN is 1.61 eV under the lowest listed one with no antisite. For B as an interstitial, at the interface: its lowest form has an atom on another element's site, and might come apart. Such forms weren't sought systematically, so other cells may have one that was missed. In r²SCAN, at the relaxations' settings, it lies 0.28 eV under the lowest relaxed form with none, from which its barriers would be that much lower. Its routes don't pass that form, so its barriers assume equilibrium between the forms, and leaving it may take more. For B as an interstitial, at the interface: its lowest form also has Co of the clean cell over 0.7 Å from any site, as when the guest pushes an atom aside or takes its place, or the other material flexes. This cell is only 7.5 Å wide, so its energies depend on the coverage. ", "r²SCAN": 1.4, "PBEsol": 1.41, "RPBE": 1.03}], "agreement": {"margin": 0.05, "all methods": {"on_each_member's_sign": {"agree": 3, "disagree": 0}, "on_each_pair's_order": {"agree": 3, "disagree": 0}}, "PBEsol against r²SCAN": {"on_each_member's_sign": {"agree": 3, "disagree": 0}, "on_each_pair's_order": {"agree": 3, "disagree": 0}, "mean_difference": -0.137, "mean_absolute_difference_as_percent_of_the_mean_size": 6.8, "mean_absolute_difference_in_changes_between_members_as_percent_of_their_mean_size": 24.5}, "RPBE against r²SCAN": {"on_each_member's_sign": {"agree": 3, "disagree": 0}, "on_each_pair's_order": {"agree": 3, "disagree": 0}, "mean_difference": -0.297, "mean_absolute_difference_as_percent_of_the_mean_size": 14.1, "mean_absolute_difference_in_changes_between_members_as_percent_of_their_mean_size": 9.2}}}, {"quantity": "segregation energy of the lowest state, in eV (negative where it's bound)", "methods_and_checks": ["r²SCAN forms and saddles in the DFT code, from a learned potential's search, with the other methods as single points on those structures, scaled to their own lattices. They're at 0 K, with one defect in a small periodic cell. Each migration barrier counts from the lowest state in its own cell, so an interface that binds the mover can have a higher one than the crystal and still carry more. A migration barrier leaves out the cost of forming the defect. Antisites weren't sought beside a guest, while one of the host's own defects stands for any small group that was found with that atom less or more. Guests weren't tried inside the liner or cap. This sort missed its lab check, of activation energies along wires' interfaces. Differences between liners or caps were off by 0.39 eV, or 128% of their measured size. Real liners and caps are often amorphous, and ours are crystals. "], "members": [{"member": "coincidence interface of Si-terminated CoSi2(111) with Si-terminated 3C-SiC(111)", "note": "In the perfect crystal its lowest form is B on Co and what that has displaced, which in r²SCAN is 1.61 eV under the lowest listed one with no antisite. For B as an interstitial, at the interface: its route along [-101] passes a form with an atom on another element's site, and such routes weren't sought systematically. For B as an interstitial, in the perfect crystal: its lowest form has an atom on another element's site, and might come apart. Such forms weren't sought systematically, so other cells may have one that was missed. In r²SCAN, at the relaxations' settings, it lies 1.57 eV under the lowest relaxed form with none, from which its barriers would be that much lower. Its routes don't pass that form, so its barriers assume equilibrium between the forms, and leaving it may take more. For B as an interstitial, in the perfect crystal: its route in any direction passes a form with an atom on another element's site, and such routes weren't sought systematically. For B as an interstitial, in the perfect crystal: its lowest form also has Co of the clean cell over 0.7 Å from any site, as when the guest pushes an atom aside or takes its place.", "r²SCAN": -1.42, "PBEsol": -1.15, "RPBE": -1.38}, {"member": "coincidence interface of Si-terminated CoSi2(111) with Ta-terminated WC-type TaN(0001)", "note": "In the perfect crystal its lowest form is B on Co and what that has displaced, which in r²SCAN is 1.61 eV under the lowest listed one with no antisite. For B as an interstitial, at the interface: at its highest point in either direction the two sides have sheared by 0.7 Å, which one defect couldn't do to a wide interface, so that barrier may depend on the cell's width. For B as an interstitial, in the perfect crystal: its lowest form has an atom on another element's site, and might come apart. Such forms weren't sought systematically, so other cells may have one that was missed. In r²SCAN, at the relaxations' settings, it lies 1.57 eV under the lowest relaxed form with none, from which its barriers would be that much lower. Its routes don't pass that form, so its barriers assume equilibrium between the forms, and leaving it may take more. For B as an interstitial, in the perfect crystal: its route in any direction passes a form with an atom on another element's site, and such routes weren't sought systematically. For B as an interstitial, in the perfect crystal: its lowest form also has Co of the clean cell over 0.7 Å from any site, as when the guest pushes an atom aside or takes its place.", "r²SCAN": -1.02, "PBEsol": -1.01, "RPBE": -1.1}, {"member": "coincidence interface of Si-terminated CoSi2(111) with β-Si3N4(0001)", "note": "At the interface its lowest form is B on Co and what that has displaced, which in r²SCAN is 0.36 eV under the lowest listed one with no antisite. In the perfect crystal its lowest form is B on Co and what that has displaced, which in r²SCAN is 1.61 eV under the lowest listed one with no antisite. For B as an interstitial, at the interface: its lowest form has an atom on another element's site, and might come apart. Such forms weren't sought systematically, so other cells may have one that was missed. In r²SCAN, at the relaxations' settings, it lies 0.28 eV under the lowest relaxed form with none, from which its barriers would be that much lower. Its routes don't pass that form, so its barriers assume equilibrium between the forms, and leaving it may take more. For B as an interstitial, at the interface: its lowest form also has Co of the clean cell over 0.7 Å from any site, as when the guest pushes an atom aside or takes its place, or the other material flexes. For B as an interstitial, in the perfect crystal: its lowest form has an atom on another element's site, and might come apart. Such forms weren't sought systematically, so other cells may have one that was missed. In r²SCAN, at the relaxations' settings, it lies 1.57 eV under the lowest relaxed form with none, from which its barriers would be that much lower. Its routes don't pass that form, so its barriers assume equilibrium between the forms, and leaving it may take more. For B as an interstitial, in the perfect crystal: its route in any direction passes a form with an atom on another element's site, and such routes weren't sought systematically. For B as an interstitial, in the perfect crystal: its lowest form also has Co of the clean cell over 0.7 Å from any site, as when the guest pushes an atom aside or takes its place. This cell is only 7.5 Å wide, so its energies depend on the coverage. ", "r²SCAN": -0.03, "PBEsol": 0.01, "RPBE": 0.1}], "agreement": {"margin": 0.05, "all methods": {"on_each_member's_sign": {"agree": 2, "disagree": 0, "too_close_to_tell": 1}, "on_each_pair's_order": {"agree": 3, "disagree": 0}}, "PBEsol against r²SCAN": {"on_each_member's_sign": {"agree": 2, "disagree": 0, "too_close_to_tell": 1}, "on_each_pair's_order": {"agree": 3, "disagree": 0}, "mean_difference": 0.107, "mean_absolute_difference_as_percent_of_the_mean_size": 13.0, "mean_absolute_difference_in_changes_between_members_as_percent_of_their_mean_size": 18.7}, "RPBE against r²SCAN": {"on_each_member's_sign": {"agree": 2, "disagree": 0, "too_close_to_tell": 1}, "on_each_pair's_order": {"agree": 3, "disagree": 0}, "mean_difference": 0.03, "mean_absolute_difference_as_percent_of_the_mean_size": 10.1, "mean_absolute_difference_in_changes_between_members_as_percent_of_their_mean_size": 15.1}}}, {"quantity": "migration barrier in the easiest direction less the perfect crystal's, in eV", "methods_and_checks": ["r²SCAN forms and saddles in the DFT code, from a learned potential's search, with the other methods as single points on those structures, scaled to their own lattices. They're at 0 K, with one defect in a small periodic cell. Each migration barrier counts from the lowest state in its own cell, so an interface that binds the mover can have a higher one than the crystal and still carry more. A migration barrier leaves out the cost of forming the defect. Antisites weren't sought beside a guest, while one of the host's own defects stands for any small group that was found with that atom less or more. Guests weren't tried inside the liner or cap. This sort missed its lab check, of activation energies along wires' interfaces. Differences between liners or caps were off by 0.39 eV, or 128% of their measured size. Real liners and caps are often amorphous, and ours are crystals. "], "members": [{"member": "coincidence interface of Si-terminated CoSi2(111) with Si-terminated 3C-SiC(111)", "note": "In the perfect crystal its lowest form is B on Co and what that has displaced, which in r²SCAN is 1.61 eV under the lowest listed one with no antisite. For B as an interstitial, at the interface: its route along [-101] passes a form with an atom on another element's site, and such routes weren't sought systematically. For B as an interstitial, in the perfect crystal: its lowest form has an atom on another element's site, and might come apart. Such forms weren't sought systematically, so other cells may have one that was missed. In r²SCAN, at the relaxations' settings, it lies 1.57 eV under the lowest relaxed form with none, from which its barriers would be that much lower. Its routes don't pass that form, so its barriers assume equilibrium between the forms, and leaving it may take more. For B as an interstitial, in the perfect crystal: its route in any direction passes a form with an atom on another element's site, and such routes weren't sought systematically. For B as an interstitial, in the perfect crystal: its lowest form also has Co of the clean cell over 0.7 Å from any site, as when the guest pushes an atom aside or takes its place.", "r²SCAN": 0.61, "PBEsol": 0.24, "RPBE": 0.65}, {"member": "coincidence interface of Si-terminated CoSi2(111) with Ta-terminated WC-type TaN(0001)", "note": "In the perfect crystal its lowest form is B on Co and what that has displaced, which in r²SCAN is 1.61 eV under the lowest listed one with no antisite. For B as an interstitial, at the interface: at its highest point in either direction the two sides have sheared by 0.7 Å, which one defect couldn't do to a wide interface, so that barrier may depend on the cell's width. For B as an interstitial, in the perfect crystal: its lowest form has an atom on another element's site, and might come apart. Such forms weren't sought systematically, so other cells may have one that was missed. In r²SCAN, at the relaxations' settings, it lies 1.57 eV under the lowest relaxed form with none, from which its barriers would be that much lower. Its routes don't pass that form, so its barriers assume equilibrium between the forms, and leaving it may take more. For B as an interstitial, in the perfect crystal: its route in any direction passes a form with an atom on another element's site, and such routes weren't sought systematically. For B as an interstitial, in the perfect crystal: its lowest form also has Co of the clean cell over 0.7 Å from any site, as when the guest pushes an atom aside or takes its place.", "r²SCAN": -0.55, "PBEsol": -0.57, "RPBE": -0.44}, {"member": "coincidence interface of Si-terminated CoSi2(111) with β-Si3N4(0001)", "note": "At the interface its lowest form is B on Co and what that has displaced, which in r²SCAN is 0.36 eV under the lowest listed one with no antisite. In the perfect crystal its lowest form is B on Co and what that has displaced, which in r²SCAN is 1.61 eV under the lowest listed one with no antisite. For B as an interstitial, at the interface: its lowest form has an atom on another element's site, and might come apart. Such forms weren't sought systematically, so other cells may have one that was missed. In r²SCAN, at the relaxations' settings, it lies 0.28 eV under the lowest relaxed form with none, from which its barriers would be that much lower. Its routes don't pass that form, so its barriers assume equilibrium between the forms, and leaving it may take more. For B as an interstitial, at the interface: its lowest form also has Co of the clean cell over 0.7 Å from any site, as when the guest pushes an atom aside or takes its place, or the other material flexes. For B as an interstitial, in the perfect crystal: its lowest form has an atom on another element's site, and might come apart. Such forms weren't sought systematically, so other cells may have one that was missed. In r²SCAN, at the relaxations' settings, it lies 1.57 eV under the lowest relaxed form with none, from which its barriers would be that much lower. Its routes don't pass that form, so its barriers assume equilibrium between the forms, and leaving it may take more. For B as an interstitial, in the perfect crystal: its route in any direction passes a form with an atom on another element's site, and such routes weren't sought systematically. For B as an interstitial, in the perfect crystal: its lowest form also has Co of the clean cell over 0.7 Å from any site, as when the guest pushes an atom aside or takes its place. This cell is only 7.5 Å wide, so its energies depend on the coverage. ", "r²SCAN": -1.01, "PBEsol": -0.98, "RPBE": -1.05}], "agreement": {"margin": 0.05, "all methods": {"on_each_member's_sign": {"agree": 3, "disagree": 0}, "on_each_pair's_order": {"agree": 3, "disagree": 0}}, "PBEsol against r²SCAN": {"on_each_member's_sign": {"agree": 3, "disagree": 0}, "on_each_pair's_order": {"agree": 3, "disagree": 0}, "mean_difference": -0.12, "mean_absolute_difference_as_percent_of_the_mean_size": 19.4, "mean_absolute_difference_in_changes_between_members_as_percent_of_their_mean_size": 24.7}, "RPBE against r²SCAN": {"on_each_member's_sign": {"agree": 3, "disagree": 0}, "on_each_pair's_order": {"agree": 3, "disagree": 0}, "mean_difference": 0.0367, "mean_absolute_difference_as_percent_of_the_mean_size": 8.8, "mean_absolute_difference_in_changes_between_members_as_percent_of_their_mean_size": 9.3}}}, {"quantity": "activation energy of that mover's dilute flux in the easiest direction less the perfect crystal's, in eV (with the segregation energy counted)", "methods_and_checks": ["r²SCAN forms and saddles in the DFT code, from a learned potential's search, with the other methods as single points on those structures, scaled to their own lattices. They're at 0 K, with one defect in a small periodic cell. Each migration barrier counts from the lowest state in its own cell, so an interface that binds the mover can have a higher one than the crystal and still carry more. A migration barrier leaves out the cost of forming the defect. Antisites weren't sought beside a guest, while one of the host's own defects stands for any small group that was found with that atom less or more. Guests weren't tried inside the liner or cap. This sort missed its lab check, of activation energies along wires' interfaces. Differences between liners or caps were off by 0.39 eV, or 128% of their measured size. Real liners and caps are often amorphous, and ours are crystals. "], "members": [{"member": "coincidence interface of Si-terminated CoSi2(111) with Si-terminated 3C-SiC(111)", "note": "In the perfect crystal its lowest form is B on Co and what that has displaced, which in r²SCAN is 1.61 eV under the lowest listed one with no antisite. For B as an interstitial, at the interface: its route along [-101] passes a form with an atom on another element's site, and such routes weren't sought systematically. For B as an interstitial, in the perfect crystal: its lowest form has an atom on another element's site, and might come apart. Such forms weren't sought systematically, so other cells may have one that was missed. In r²SCAN, at the relaxations' settings, it lies 1.57 eV under the lowest relaxed form with none, from which its barriers would be that much lower. Its routes don't pass that form, so its barriers assume equilibrium between the forms, and leaving it may take more. For B as an interstitial, in the perfect crystal: its route in any direction passes a form with an atom on another element's site, and such routes weren't sought systematically. For B as an interstitial, in the perfect crystal: its lowest form also has Co of the clean cell over 0.7 Å from any site, as when the guest pushes an atom aside or takes its place.", "r²SCAN": -0.8, "PBEsol": -0.91, "RPBE": -0.73}, {"member": "coincidence interface of Si-terminated CoSi2(111) with Ta-terminated WC-type TaN(0001)", "note": "In the perfect crystal its lowest form is B on Co and what that has displaced, which in r²SCAN is 1.61 eV under the lowest listed one with no antisite. For B as an interstitial, at the interface: at its highest point in either direction the two sides have sheared by 0.7 Å, which one defect couldn't do to a wide interface, so that barrier may depend on the cell's width. For B as an interstitial, in the perfect crystal: its lowest form has an atom on another element's site, and might come apart. Such forms weren't sought systematically, so other cells may have one that was missed. In r²SCAN, at the relaxations' settings, it lies 1.57 eV under the lowest relaxed form with none, from which its barriers would be that much lower. Its routes don't pass that form, so its barriers assume equilibrium between the forms, and leaving it may take more. For B as an interstitial, in the perfect crystal: its route in any direction passes a form with an atom on another element's site, and such routes weren't sought systematically. For B as an interstitial, in the perfect crystal: its lowest form also has Co of the clean cell over 0.7 Å from any site, as when the guest pushes an atom aside or takes its place.", "r²SCAN": -1.57, "PBEsol": -1.58, "RPBE": -1.54}, {"member": "coincidence interface of Si-terminated CoSi2(111) with β-Si3N4(0001)", "note": "At the interface its lowest form is B on Co and what that has displaced, which in r²SCAN is 0.36 eV under the lowest listed one with no antisite. In the perfect crystal its lowest form is B on Co and what that has displaced, which in r²SCAN is 1.61 eV under the lowest listed one with no antisite. For B as an interstitial, at the interface: its lowest form has an atom on another element's site, and might come apart. Such forms weren't sought systematically, so other cells may have one that was missed. In r²SCAN, at the relaxations' settings, it lies 0.28 eV under the lowest relaxed form with none, from which its barriers would be that much lower. Its routes don't pass that form, so its barriers assume equilibrium between the forms, and leaving it may take more. For B as an interstitial, at the interface: its lowest form also has Co of the clean cell over 0.7 Å from any site, as when the guest pushes an atom aside or takes its place, or the other material flexes. For B as an interstitial, in the perfect crystal: its lowest form has an atom on another element's site, and might come apart. Such forms weren't sought systematically, so other cells may have one that was missed. In r²SCAN, at the relaxations' settings, it lies 1.57 eV under the lowest relaxed form with none, from which its barriers would be that much lower. Its routes don't pass that form, so its barriers assume equilibrium between the forms, and leaving it may take more. For B as an interstitial, in the perfect crystal: its route in any direction passes a form with an atom on another element's site, and such routes weren't sought systematically. For B as an interstitial, in the perfect crystal: its lowest form also has Co of the clean cell over 0.7 Å from any site, as when the guest pushes an atom aside or takes its place. This cell is only 7.5 Å wide, so its energies depend on the coverage. ", "r²SCAN": -1.05, "PBEsol": -0.97, "RPBE": -0.94}], "agreement": {"margin": 0.05, "all methods": {"on_each_member's_sign": {"agree": 3, "disagree": 0}, "on_each_pair's_order": {"agree": 3, "disagree": 0}}, "PBEsol against r²SCAN": {"on_each_member's_sign": {"agree": 3, "disagree": 0}, "on_each_pair's_order": {"agree": 3, "disagree": 0}, "mean_difference": -0.0133, "mean_absolute_difference_as_percent_of_the_mean_size": 5.8, "mean_absolute_difference_in_changes_between_members_as_percent_of_their_mean_size": 24.7}, "RPBE against r²SCAN": {"on_each_member's_sign": {"agree": 3, "disagree": 0}, "on_each_pair's_order": {"agree": 3, "disagree": 0}, "mean_difference": 0.07, "mean_absolute_difference_as_percent_of_the_mean_size": 6.1, "mean_absolute_difference_in_changes_between_members_as_percent_of_their_mean_size": 10.4}}}]}